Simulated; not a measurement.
{"material": "P-4m2 InGaAs₂(001) [zincblende (100)] on Pbam PbZrO₃(001)", "family": "junctions of semiconductors and insulators", "design": {"substrate": "PbZrO3", "film": "InGaAs2", "fit": 1}, "method": "One abrupt interface between two stoichiometric slabs in vacuum, at 0 K, with the film strained to the substrate. Indices are on the axes of each space group's standard setting. Each crystal was relaxed beforehand in r²SCAN+rVV10 in VASP. The learned potential PET-MAD ranked its faces and endings, and with D3 chose the arrangement, and but for magnetic metals and some other magnets set the film's thinning and inner displacements and each slab's far face, which DFT holds as they are. r²SCAN+rVV10 in our DFT code (PAW, 480 eV, dipole correction) relaxed up to 6 Å on each side of the interface, and the same atoms of each slab alone, for up to three pairs of endings. The values are those of the pair with the highest work of separation less the cost of its two cuts, which is the potential's less what the bare slabs gain in DFT. Band edges are those of the unstrained bulk crystals in HSE06, plus any spin–orbit shift from r²SCAN in VASP, lined up by the atoms' potentials in each slab's middle, and followed to the interface along any field there.", "check_against_measurements": {"summary": "The valence offsets were compared with published measurements on 103 pairs, whatever face was measured, and the conduction offsets on 40, many of them derived from measured gaps. They were 0.91 and 0.93 eV off (root mean square). Half of the valence offsets were within 0.38 eV, but 19 missed by over 1 eV, and the worst by 3.9 eV. Sorted afterwards, those with a face that is said to be made neutral by a partly filled plane, or with a warning of a field, did no better than predicting no change, and those with a gap of over 6 eV were about 1.2 eV off. The work and the dipole are unchecked. About a fifth of the library was added after this comparison: most of its magnets, ordered alloys and semimetals, every crystal of over 24 atoms, and those with Pr, Nd or a noble gas.", "properties": {"valence offset": {"bar": "missed, with a mean error in a change of 0.92 eV, against a bar of 0.35 and 1.76 for predicting no change", "least_change_taken_as_resolved": "0.95 eV"}, "conduction offset": {"bar": "missed, with a mean error in a change of 0.70 eV, against a bar of 0.35 and 1.42 for predicting no change", "least_change_taken_as_resolved": "0.95 eV"}}}, "warnings": ["Under this face, InGaAs₂'s ordered cell has planes with unlike shares of In and Ga, where a random alloy's are alike. So its bare levels and the values belong to this ordering and ending, and needn't be the alloy's.", "Only those faces of PbZrO₃ that have small cells were tried, so it may have one of lower energy.", "InGaAs₂ is a small ordered cell, which stands for a crystal whose mixed atoms are usually disordered. Its gap and band edges may differ from a random one's by a few tenths of an eV.", "Nothing tests how far the two crystals would react in time, or whether this interface could be grown. Other faces, endings or oxygen contents can give very different values."], "caution": "Some of these results are doubtful; see the notes after them.", "substrate": {"formula": "PbZrO3", "space_group": "Pbam", "lattice_lengths_A": [5.88, 11.804, 8.193], "face": "(001)", "cells_in_the_ending": 1, "outer_planes_before_relaxing": "Zr₄O₄, O₄ at 0.5 Å, Pb₄O₄ at 2.3 Å", "on_the_relaxed_bare_face": "each element's outermost atom lies at a depth of 0.0 Å for O, 0.3 Å for Zr and 2.1 Å for Pb", "hse06_gap_eV": 3.53, "r2scan_rvv10_gap_without_spin_orbit_coupling_eV": 3.12, "spin_orbit_coupling_included": true, "bare_ionisation_energy_eV": 5.78, "bare_electron_affinity_eV": 2.24}, "film": {"formula": "InGaAs2", "space_group": "P-4m2", "lattice_lengths_A": [4.129, 4.129, 5.929], "face": "(001)", "cells_in_the_ending": 2, "outer_planes_before_relaxing": "Ga, As₂ at 1.4 Å, In₂ at 3.0 Å", "on_the_relaxed_bare_face": "each element's outermost atom lies at a depth of 0.0 Å for Ga, 0.0 Å for As and 1.7 Å for In", "note": "The lattice lengths are the unstrained crystal's, and the bare levels the strained film's.", "hse06_gap_eV": 0.56, "r2scan_rvv10_gap_without_spin_orbit_coupling_eV": 0.33, "spin_orbit_coupling_included": true, "bare_ionisation_energy_eV": 4.92, "bare_electron_affinity_eV": 4.36}, "fit": "4 cells of InGaAs₂(001) on 1 of PbZrO₃(001), with [1-10] along [100], in 69.4 Å² and 184 atoms; the film is strained by +1.1% and +0.7% in the plane and −0.9% along its normal", "values": {"valence_offset_eV": 1.87, "conduction_offset_eV": -1.11, "work_of_separation_J_per_m2": 1.21, "shortest_distance_across_A": 1.88, "interface_dipole_eV": 1.01, "alignment": "straddling (type I), with the lower conduction edge in InGaAs₂ and the higher valence edge in InGaAs₂"}, "standard_errors": {"valence_offset_eV": 0.01, "conduction_offset_eV": 0.01, "interface_dipole_eV": 0.03}, "definitions": {"valence_offset_eV": "The film's valence edge less the substrate's.", "conduction_offset_eV": "The film's conduction edge less the substrate's.", "work_of_separation_J_per_m2": "The energy to part the interface into two relaxed slabs, with the film still strained.", "shortest_distance_across_A": "The shortest distance between an atom of the substrate and one of the film.", "interface_dipole_eV": "How far joining raises the film's levels against the substrate's, from where a common vacuum level puts them.", "standard_errors": "Rough allowances for tied endings, a field in a slab, charge in r²SCAN's bands or a semimetal's gap on the k-mesh. They aren't statistical, and leave out the method's own error."}, "search": ["the learned potential PET-MAD, with D3's dispersion, relaxed 48 placings of 6 pairs of endings, and has a work of separation of 1.24 J/m² for this one", "PbZrO₃ ends, before relaxing and in one cell of its face, in Zr₄O₄, O₄ at 0.5 Å, Pb₄O₄ at 2.3 Å", "InGaAs₂(001) is made neutral by a partly filled outer plane, and ends, before relaxing and in 2 cells of its face, in Ga, As₂ at 1.4 Å, In₂ at 3.0 Å", "InGaAs₂'s indices are on its ordered cell's axes, and its (001) is the (100) face of its parent zincblende"], "other_endings": ["in the same DFT with PbZrO₃ ending in O₄, Zr₄O₄ at 0.5 Å, Pb₄O₄ at 2.4 Å, which ranks 0.00 J/m² behind: valence offset +1.84 eV, conduction offset −1.13 eV, dipole +0.95 eV and work of separation 1.20 J/m², with a bare ionisation energy of 5.81 eV for PbZrO₃ and Ga–O nearest across (its joined cell's furthest atom, of Ga, moved 0.75 Å; less sure, for a rearranged bare slab)", "in the same DFT with PbZrO₃ ending in O₄, Zr₄O₄ at 0.5 Å, Pb₄O₄ at 2.4 Å and InGaAs₂ ending in In, As₂ at 1.6 Å, Ga₂ at 3.0 Å, which ranks 0.16 J/m² behind: valence offset +1.79 eV, conduction offset −1.18 eV, dipole +0.55 eV and work of separation 1.09 J/m², with a bare ionisation energy of 5.81 eV for PbZrO₃, a bare ionisation energy of 4.57 eV for InGaAs₂ and In–O nearest across (its joined cell's furthest atom, of In, moved 1.00 Å)", "another pair of endings ties with the first, in this ranking or in the potential's alone, so its values could have come first"], "bonding": "shortest distance across 1.88 Å (Ga–O, the film's atom first); contacts within 1.17 times their covalent radii and 0.7 Å of both atoms' shortest: Ga–O 2.9 per nm² at 1.88 Å, As–Zr 5.8 per nm² at 2.96 Å", "structure": {"cell_A": [[5.88, 0.0, 0.0], [0.0, 11.804, 0.0], [0.0, 0.0, 60.48]], "symbols": "Pb Pb Pb Pb O O O O O O O O Zr Zr Zr Zr O O O O Pb Pb Pb Pb O O O O O O O O Zr Zr Zr Zr O O O O Pb Pb Pb Pb O O O O O O O O Zr Zr Zr Zr O O O O Pb Pb Pb Pb O O O O O O O O Zr Zr Zr Zr O O O O Pb Pb Pb Pb O O O O O O O O Zr Zr Zr Zr O O O O Pb Pb Pb Pb O O O O O O O O Zr Zr Zr Zr O O O O Ga As As In In As As Ga Ga As As In In As As Ga Ga As As In In As As Ga Ga As As In In As As Ga Ga As As In In As As Ga Ga As As In In As As Ga Ga As As In In As As Ga Ga As As In In As As Ga", "substrate_atoms": 120, "positions_from_the_learned_potential_A": [[1.12, 1.36, 7.06], [4.75, 10.45, 7.07], [4.07, 4.54, 7.07], [1.8, 7.26, 7.07], [1.06, 10.87, 7.2], [4.81, 0.95, 7.2], [4.0, 6.84, 7.2], [1.88, 4.95, 7.2], [0.33, 2.7, 8.88], [5.56, 9.1, 8.87], [2.61, 8.61, 8.88], [3.27, 3.2, 8.88], [1.44, 4.42, 9.16], [4.43, 7.38, 9.16], [1.5, 10.32, 9.16], [4.38, 1.48, 9.16], [5.88, 5.9, 9.23], [2.94, 11.8, 9.23], [5.88, 11.8, 9.7], [2.94, 5.9, 9.7], [1.17, 1.44, 11.24], [4.7, 10.37, 11.24], [4.11, 4.47, 11.24], [1.76, 7.35, 11.24], [1.34, 9.96, 11.23], [4.55, 1.85, 11.23], [4.27, 7.75, 11.22], [1.61, 4.05, 11.23], [0.0, 0.0, 12.89], [2.94, 5.9, 12.89], [0.0, 5.9, 13.1], [2.94, 0.0, 13.1], [4.46, 7.37, 13.28], [1.42, 4.43, 13.28], [4.36, 1.47, 13.28], [1.52, 10.34, 13.28], [5.7, 8.99, 13.54], [0.18, 2.82, 13.54], [3.12, 3.09, 13.54], [2.76, 8.72, 13.54], [1.23, 1.52, 15.33], [4.65, 10.28, 15.33], [4.17, 4.38, 15.33], [1.71, 7.42, 15.33], [1.18, 10.69, 15.33], [4.7, 1.11, 15.33], [4.12, 7.01, 15.33], [1.76, 4.79, 15.33], [0.18, 2.82, 17.11], [5.7, 8.99, 17.11], [2.76, 8.72, 17.11], [3.12, 3.09, 17.11], [1.42, 4.43, 17.38], [4.46, 7.37, 17.38], [1.52, 10.34, 17.38], [4.36, 1.47, 17.38], [0.0, 5.9, 17.56], [2.94, 0.0, 17.56], [0.0, 0.0, 17.77], [2.94, 5.9, 17.77], [1.19, 1.45, 19.42], [4.69, 10.35, 19.42], [4.13, 4.45, 19.42], [1.75, 7.35, 19.42], [1.32, 9.95, 19.42], [4.56, 1.86, 19.42], [4.26, 7.76, 19.42], [1.62, 4.04, 19.42], [0.0, 0.0, 21.08], [2.94, 5.9, 21.08], [0.0, 5.9, 21.29], [2.94, 0.0, 21.29], [4.46, 7.37, 21.47], [1.42, 4.43, 21.47], [4.36, 1.47, 21.47], [1.52, 10.34, 21.47], [5.7, 8.99, 21.74], [0.18, 2.82, 21.74], [3.12, 3.09, 21.74], [2.76, 8.72, 21.74], [1.23, 1.52, 23.52], [4.65, 10.28, 23.52], [4.17, 4.38, 23.52], [1.71, 7.42, 23.52], [1.18, 10.69, 23.52], [4.7, 1.11, 23.52], [4.12, 7.01, 23.52], [1.76, 4.79, 23.52], [0.17, 2.83, 25.25], [5.72, 8.96, 25.24], [2.79, 8.74, 25.32], [3.1, 3.06, 25.32], [1.46, 4.44, 25.58], [4.43, 7.37, 25.58], [1.51, 10.33, 25.56], [4.38, 1.48, 25.56], [5.85, 5.88, 25.73], [2.94, 11.8, 25.78], [5.88, 11.8, 25.96], [2.92, 5.91, 26.01], [1.23, 1.41, 27.64], [4.64, 10.41, 27.63], [4.44, 4.52, 27.69], [1.49, 7.31, 27.7], [1.25, 9.93, 27.61], [4.65, 1.87, 27.61], [4.59, 7.72, 27.63], [1.26, 4.07, 27.63], [0.0, 11.8, 29.27], [2.93, 5.91, 29.25], [5.87, 5.89, 29.38], [2.94, 11.8, 29.31], [4.36, 7.38, 29.59], [1.52, 4.43, 29.59], [4.3, 1.48, 29.58], [1.57, 10.33, 29.58], [5.84, 8.89, 30.04], [0.05, 2.9, 30.05], [3.01, 3.01, 29.62], [2.87, 8.78, 29.61], [2.95, 11.8, 53.42], [4.57, 4.27, 53.4], [1.33, 1.62, 53.4], [0.01, 5.89, 51.72], [2.95, 2.94, 51.72], [4.43, 1.47, 50.12], [1.48, 4.42, 50.12], [2.95, 11.8, 48.78], [0.01, 2.94, 48.78], [4.42, 4.42, 47.43], [1.48, 1.47, 47.43], [0.01, 5.9, 45.84], [2.95, 2.94, 45.84], [4.42, 1.47, 44.25], [1.48, 4.42, 44.25], [2.95, 11.8, 42.9], [0.01, 2.94, 42.9], [4.42, 4.42, 41.55], [1.48, 1.47, 41.55], [0.01, 5.9, 39.97], [2.95, 2.94, 39.97], [4.42, 1.47, 38.38], [1.48, 4.42, 38.38], [2.95, 11.8, 37.03], [0.01, 2.94, 37.03], [4.42, 4.41, 35.69], [1.48, 1.48, 35.68], [0.01, 5.9, 34.12], [2.96, 2.95, 34.09], [4.27, 1.3, 32.5], [1.62, 4.59, 32.5], [0.03, 2.92, 31.93], [2.95, 5.89, 53.42], [4.57, 10.17, 53.4], [1.33, 7.52, 53.4], [0.01, 11.8, 51.72], [2.95, 8.84, 51.72], [4.43, 7.38, 50.12], [1.48, 10.32, 50.12], [2.95, 5.9, 48.78], [0.01, 8.85, 48.78], [4.42, 10.32, 47.43], [1.48, 7.37, 47.43], [0.01, 11.8, 45.84], [2.95, 8.85, 45.84], [4.42, 7.37, 44.25], [1.48, 10.32, 44.25], [2.95, 5.9, 42.9], [0.01, 8.85, 42.9], [4.42, 10.32, 41.55], [1.48, 7.37, 41.55], [0.01, 11.8, 39.97], [2.95, 8.85, 39.97], [4.42, 7.37, 38.38], [1.48, 10.32, 38.38], [2.95, 5.9, 37.03], [0.01, 8.85, 37.03], [4.42, 10.31, 35.69], [1.48, 7.38, 35.69], [0.01, 11.8, 34.12], [2.95, 8.85, 34.09], [4.27, 7.21, 32.51], [1.62, 10.49, 32.5], [5.88, 8.86, 31.93]], "relaxed_positions_A": [[1.12, 1.36, 7.06], [4.75, 10.45, 7.07], [4.07, 4.54, 7.07], [1.8, 7.26, 7.07], [1.06, 10.87, 7.2], [4.81, 0.95, 7.2], [4.0, 6.84, 7.2], [1.88, 4.95, 7.2], [0.33, 2.7, 8.88], [5.56, 9.1, 8.87], [2.61, 8.61, 8.88], [3.27, 3.2, 8.88], [1.44, 4.42, 9.16], [4.43, 7.38, 9.16], [1.5, 10.32, 9.16], [4.38, 1.48, 9.16], [5.88, 5.9, 9.23], [2.94, 11.8, 9.23], [5.88, 11.8, 9.7], [2.94, 5.9, 9.7], [1.17, 1.44, 11.24], [4.7, 10.37, 11.24], [4.11, 4.47, 11.24], [1.76, 7.35, 11.24], [1.34, 9.96, 11.23], [4.55, 1.85, 11.23], [4.27, 7.75, 11.22], [1.61, 4.05, 11.23], [0.0, 0.0, 12.89], [2.94, 5.9, 12.89], [0.0, 5.9, 13.1], [2.94, 0.0, 13.1], [4.46, 7.37, 13.28], [1.42, 4.43, 13.28], [4.36, 1.47, 13.28], [1.52, 10.34, 13.28], [5.7, 8.99, 13.54], [0.18, 2.82, 13.54], [3.12, 3.09, 13.54], [2.76, 8.72, 13.54], [1.23, 1.52, 15.33], [4.65, 10.28, 15.33], [4.17, 4.38, 15.33], [1.71, 7.42, 15.33], [1.18, 10.69, 15.33], [4.7, 1.11, 15.33], [4.12, 7.01, 15.33], [1.76, 4.79, 15.33], [0.18, 2.82, 17.11], [5.7, 8.99, 17.11], [2.76, 8.72, 17.11], [3.12, 3.09, 17.11], [1.42, 4.43, 17.38], [4.46, 7.37, 17.38], [1.52, 10.34, 17.38], [4.36, 1.47, 17.38], [0.0, 5.9, 17.56], [2.94, 0.0, 17.56], [0.0, 0.0, 17.77], [2.94, 5.9, 17.77], [1.19, 1.45, 19.42], [4.69, 10.35, 19.42], [4.13, 4.45, 19.42], [1.75, 7.35, 19.42], [1.32, 9.95, 19.42], [4.56, 1.86, 19.42], [4.26, 7.76, 19.42], [1.62, 4.04, 19.42], [0.0, 0.0, 21.08], [2.94, 5.9, 21.08], [0.0, 5.9, 21.29], [2.94, 0.0, 21.29], [4.46, 7.37, 21.47], [1.42, 4.43, 21.47], [4.36, 1.47, 21.47], [1.52, 10.34, 21.47], [5.7, 8.99, 21.74], [0.18, 2.82, 21.74], [3.12, 3.09, 21.74], [2.76, 8.72, 21.74], [1.23, 1.52, 23.52], [4.65, 10.28, 23.52], [4.17, 4.38, 23.52], [1.71, 7.42, 23.52], [1.18, 10.69, 23.52], [4.7, 1.11, 23.52], [4.12, 7.01, 23.52], [1.76, 4.79, 23.52], [0.17, 2.83, 25.25], [5.72, 8.96, 25.25], [2.78, 8.74, 25.32], [3.1, 3.07, 25.32], [1.46, 4.44, 25.57], [4.42, 7.37, 25.57], [1.5, 10.33, 25.56], [4.38, 1.48, 25.56], [5.87, 5.89, 25.73], [2.94, 11.81, 25.79], [5.88, 11.8, 25.95], [2.93, 5.91, 26.01], [1.24, 1.41, 27.62], [4.64, 10.4, 27.63], [4.43, 4.51, 27.68], [1.48, 7.3, 27.7], [1.24, 9.93, 27.61], [4.64, 1.87, 27.61], [4.59, 7.74, 27.63], [1.28, 4.06, 27.63], [0.0, 11.8, 29.27], [2.94, 5.9, 29.23], [5.88, 5.9, 29.37], [2.95, 11.8, 29.29], [4.36, 7.37, 29.58], [1.52, 4.43, 29.58], [4.31, 1.47, 29.57], [1.57, 10.33, 29.57], [5.83, 8.9, 30.05], [0.05, 2.9, 30.05], [3.01, 3.01, 29.62], [2.86, 8.78, 29.61], [2.94, 11.8, 53.46], [4.57, 4.27, 53.43], [1.32, 1.62, 53.44], [0.01, 5.9, 51.76], [2.94, 2.94, 51.76], [4.42, 1.48, 50.16], [1.47, 4.42, 50.16], [2.95, 11.8, 48.82], [0.01, 2.95, 48.82], [4.42, 4.42, 47.47], [1.48, 1.47, 47.47], [0.01, 5.9, 45.88], [2.95, 2.95, 45.88], [4.42, 1.47, 44.29], [1.48, 4.42, 44.29], [2.95, 11.8, 42.94], [0.01, 2.95, 42.94], [4.42, 4.42, 41.59], [1.48, 1.47, 41.59], [0.01, 5.9, 40.0], [2.95, 2.95, 40.0], [4.42, 1.47, 38.42], [1.48, 4.42, 38.42], [2.95, 11.8, 37.07], [0.01, 2.95, 37.07], [4.42, 4.41, 35.72], [1.48, 1.48, 35.72], [0.01, 5.9, 34.15], [2.95, 2.95, 34.12], [4.27, 1.31, 32.53], [1.62, 4.58, 32.53], [0.02, 2.93, 31.93], [2.94, 5.9, 53.46], [4.57, 10.17, 53.43], [1.32, 7.52, 53.44], [0.01, 11.8, 51.76], [2.94, 8.85, 51.76], [4.42, 7.38, 50.16], [1.47, 10.32, 50.16], [2.95, 5.9, 48.82], [0.01, 8.85, 48.82], [4.42, 10.32, 47.47], [1.48, 7.37, 47.47], [0.01, 11.8, 45.88], [2.95, 8.85, 45.88], [4.42, 7.37, 44.29], [1.48, 10.32, 44.29], [2.95, 5.9, 42.94], [0.01, 8.85, 42.94], [4.42, 10.32, 41.59], [1.48, 7.37, 41.59], [0.01, 11.8, 40.0], [2.95, 8.85, 40.0], [4.42, 7.37, 38.42], [1.48, 10.32, 38.42], [2.95, 5.9, 37.07], [0.01, 8.85, 37.07], [4.42, 10.32, 35.72], [1.48, 7.38, 35.72], [0.01, 11.8, 34.15], [2.94, 8.85, 34.12], [4.27, 7.21, 32.53], [1.62, 10.49, 32.52], [5.87, 8.87, 31.93]], "largest_force_eV_per_A": 0.061}, "notes_on_the_results": {"warnings": ["InGaAs₂'s bare levels, and so the dipole, are those of its partly filled plane, and may be far from a real surface's. So may the line-up, where the crystals hardly bond.", "Alone, the slab of InGaAs₂ has rearranged, moving an atom of Ga by 1.2 Å, much as in the joined cell. Its bare levels are that slab's, and the work is measured against it."]}, "run_times": ["structure search with the learned potential PET-MAD and D3 (184 atoms): 729 s on 16 vCPUs (AMD EPYC).", "r²SCAN+rVV10 potentials and edges of a bulk crystal in our DFT code, 2 runs (4 to 40 atoms): 6 to 16 s each on 16 vCPUs (AMD EPYC, Intel Xeon).", "HSE06 band edges of a bulk crystal in our DFT code (40 atoms): 50 s on 60 vCPUs (AMD EPYC).", "HSE06 band edges of a bulk crystal in our DFT code (4 atoms): 7 s on 16 vCPUs (AMD EPYC).", "r²SCAN+rVV10 relaxation of a slab in our DFT code, 7 runs (64 to 184 atoms): 80 to 1,682 s each on 16 vCPUs (AMD EPYC, Intel Xeon).", "r²SCAN+rVV10 single point of a slab in our DFT code, 7 runs (64 to 184 atoms): 52 to 367 s each on 16 vCPUs (AMD EPYC, Intel Xeon)."]}